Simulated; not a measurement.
{"material": "I4/mmm CaO₂(001) on P-4m2 Ga₂AsP(100) [zincblende (110)]", "family": "junctions of semiconductors and insulators", "design": {"substrate": "Ga2AsP", "film": "CaO2", "fit": 1}, "method": "One abrupt interface between two stoichiometric slabs in vacuum, at 0 K, with the film strained to the substrate. Indices are on the axes of each space group's standard setting. Each crystal was relaxed beforehand in r²SCAN+rVV10 in VASP. The learned potential PET-MAD ranked its faces and endings, and with D3 chose the arrangement, and but for magnetic metals and some other magnets set the film's thinning and inner displacements and each slab's far face, which DFT holds as they are. r²SCAN+rVV10 in our DFT code (PAW, 480 eV, dipole correction) relaxed up to 6 Å on each side of the interface, and the same atoms of each slab alone, for up to three pairs of endings. The values are those of the pair with the highest work of separation less the cost of its two cuts, which is the potential's less what the bare slabs gain in DFT. Band edges are those of the unstrained bulk crystals in HSE06, plus any spin–orbit shift from r²SCAN in VASP, lined up by the atoms' potentials in each slab's middle, and followed to the interface along any field there.", "check_against_measurements": {"summary": "The valence offsets were compared with published measurements on 103 pairs, whatever face was measured, and the conduction offsets on 40, many of them derived from measured gaps. They were 0.91 and 0.93 eV off (root mean square). Half of the valence offsets were within 0.38 eV, but 19 missed by over 1 eV, and the worst by 3.9 eV. Sorted afterwards, those with a face that is said to be made neutral by a partly filled plane, or with a warning of a field, did no better than predicting no change, and those with a gap of over 6 eV were about 1.2 eV off. The work and the dipole are unchecked. About a fifth of the library was added after this comparison: most of its magnets, ordered alloys and semimetals, every crystal of over 24 atoms, and those with Pr, Nd or a noble gas.", "properties": {"valence offset": {"bar": "missed, with a mean error in a change of 0.92 eV, against a bar of 0.35 and 1.76 for predicting no change", "least_change_taken_as_resolved": "0.95 eV"}, "conduction offset": {"bar": "missed, with a mean error in a change of 0.70 eV, against a bar of 0.35 and 1.42 for predicting no change", "least_change_taken_as_resolved": "0.95 eV"}}}, "known_limit": "Our DFT code often warns that a k-mesh, which is shifted off Γ, lacks the crystal's symmetry. For 107 bulk crystals with that warning, the HSE06 gaps were within 0.1 eV of VASP's. Its effect on the slabs is untested.", "warnings": ["Under this face, Ga₂AsP's ordered cell has planes with unlike shares of As and P, where a random alloy's are alike. So its bare levels and the values belong to this ordering and ending, and needn't be the alloy's.", "Ga₂AsP is a small ordered cell, which stands for a crystal whose mixed atoms are usually disordered. Its gap and band edges may differ from a random one's by a few tenths of an eV.", "Nothing tests how far the two crystals would react in time, or whether this interface could be grown. Other faces, endings or oxygen contents can give very different values."], "caution": "Some of these results are doubtful; see the notes after them.", "substrate": {"formula": "Ga2AsP", "space_group": "P-4m2", "lattice_lengths_A": [3.912, 3.912, 5.561], "face": "(100)", "cells_in_the_ending": 1, "outer_planes_before_relaxing": "GaP, GaAs at 2.0 Å", "on_the_relaxed_bare_face": "each element's outermost atom lies at a depth of 0.0 Å for P, 0.5 Å for Ga and 2.1 Å for As", "hse06_gap_eV": 1.76, "r2scan_rvv10_gap_without_spin_orbit_coupling_eV": 1.45, "spin_orbit_coupling_included": true, "bare_ionisation_energy_eV": 5.4, "bare_electron_affinity_eV": 3.64}, "film": {"formula": "CaO2", "space_group": "I4/mmm", "lattice_lengths_A": [3.273, 3.273, 6.634], "face": "(001)", "cells_in_the_ending": 1, "outer_planes_before_relaxing": "O, Ca at 0.8 Å, O at 1.5 Å", "on_the_relaxed_bare_face": "each element's outermost atom lies at a depth of 0.0 Å for O and 0.8 Å for Ca", "note": "The lattice lengths are the unstrained crystal's, and the bare levels the strained film's.", "hse06_gap_eV": 5.11, "r2scan_rvv10_gap_without_spin_orbit_coupling_eV": 3.51, "spin_orbit_coupling_included": false, "bare_ionisation_energy_eV": 6.46, "bare_electron_affinity_eV": 1.35}, "fit": "6 cells of CaO₂(001) on 3 of Ga₂AsP(100), with [100] along [011], in 65.3 Å² and 180 atoms; the film is strained by +3.9% and −2.2% in the plane and −0.8% along its normal", "values": {"valence_offset_eV": -1.74, "conduction_offset_eV": 1.61, "work_of_separation_J_per_m2": 1.12, "shortest_distance_across_A": 1.58, "interface_dipole_eV": -0.67, "alignment": "straddling (type I), with the lower conduction edge in Ga₂AsP and the higher valence edge in Ga₂AsP"}, "standard_errors": {}, "definitions": {"valence_offset_eV": "The film's valence edge less the substrate's.", "conduction_offset_eV": "The film's conduction edge less the substrate's.", "work_of_separation_J_per_m2": "The energy to part the interface into two relaxed slabs, with the film still strained.", "shortest_distance_across_A": "The shortest distance between an atom of the substrate and one of the film.", "interface_dipole_eV": "How far joining raises the film's levels against the substrate's, from where a common vacuum level puts them."}, "search": ["the learned potential PET-MAD, with D3's dispersion, relaxed 32 placings of 2 pairs of endings, and has a work of separation of 1.05 J/m² for this one", "Ga₂AsP ends, before relaxing and in one cell of its face, in GaP, GaAs at 2.0 Å", "CaO₂ ends, before relaxing and in one cell of its face, in O, Ca at 0.8 Å, O at 1.5 Å", "Ga₂AsP's indices are on its ordered cell's axes, and its (100) is the (110) face of its parent zincblende"], "other_endings": ["in the same DFT with Ga₂AsP ending in GaAs, GaP at 2.0 Å, which ranks 0.40 J/m² behind: valence offset −0.80 eV, conduction offset +2.55 eV, dipole +0.28 eV and work of separation 0.72 J/m², with a bare ionisation energy of 5.38 eV for Ga₂AsP and O–As nearest across (its joined cell's furthest atom, of O, moved 2.09 Å; less sure, for a field in a slab, next to no gap in the joined cell, a rearranged joined cell and the start of a reaction or of mixing)"], "bonding": "shortest distance across 1.58 Å (O–P, the film's atom first); contacts within 1.17 times their covalent radii and 0.7 Å of both atoms' shortest: O–P 1.5 per nm² at 1.58 Å, O–Ga 3.1 per nm² at 1.96–2.01 Å, Ca–P 1.5 per nm² at 3.02 Å", "structure": {"cell_A": [[3.912, 5.561, 0.0], [-7.824, 5.561, 0.0], [0.0, 0.0, 56.0]], "symbols": "Ga As Ga P Ga As Ga P Ga As Ga P Ga As Ga P Ga As Ga P Ga As Ga P Ga As Ga P Ga As Ga P Ga As Ga P Ga As Ga P Ga As Ga P Ga As Ga P Ga As Ga P Ga As Ga P Ga As Ga P Ga As Ga P Ga As Ga P Ga As Ga P O Ca O O Ca O O Ca O O Ca O O Ca O O Ca O O Ca O O Ca O O Ca O O Ca O O Ca O O Ca O O Ca O O Ca O O Ca O O Ca O O Ca O O Ca O O Ca O O Ca O O Ca O O Ca O O Ca O O Ca O O Ca O O Ca O O Ca O O Ca O O Ca O O Ca O O Ca O O Ca O O Ca O O Ca O O Ca O O Ca O", "substrate_atoms": 72, "positions_from_the_learned_potential_A": [[-5.87, 4.55, 7.59], [-3.91, 5.73, 6.86], [-3.91, 7.0, 8.98], [-1.95, 8.34, 9.13], [-1.95, 9.71, 11.08], [-3.91, 5.6, 11.02], [-3.91, 7.0, 13.01], [-1.96, 8.34, 13.01], [-1.96, 9.68, 14.96], [-3.91, 5.56, 14.96], [-3.91, 7.0, 16.92], [-1.96, 8.34, 16.92], [-1.96, 9.68, 18.87], [-3.91, 5.56, 18.87], [-3.91, 7.0, 20.83], [-1.96, 8.34, 20.83], [-1.96, 9.68, 22.79], [-3.91, 5.56, 22.79], [-3.9, 6.99, 24.77], [-1.96, 8.35, 24.71], [-1.96, 9.71, 26.66], [-3.9, 5.56, 26.74], [-3.8, 7.16, 28.59], [-1.91, 8.51, 28.64], [1.96, 4.55, 7.59], [0.0, 0.17, 6.86], [0.01, 1.43, 8.98], [-5.86, 8.34, 9.13], [1.96, 4.15, 11.08], [0.0, 0.04, 11.02], [0.0, 1.44, 13.01], [-5.87, 8.34, 13.01], [1.96, 4.12, 14.96], [0.0, 0.0, 14.96], [0.0, 1.44, 16.92], [-5.87, 8.34, 16.92], [1.96, 4.12, 18.87], [0.0, 0.0, 18.87], [0.0, 1.44, 20.83], [-5.87, 8.34, 20.83], [1.96, 4.12, 22.79], [0.0, 0.0, 22.79], [-0.01, 1.41, 24.79], [-5.87, 8.32, 24.72], [1.98, 4.08, 26.68], [-0.01, 0.01, 26.8], [-0.12, 1.53, 28.76], [1.96, 2.82, 28.72], [-1.96, 4.55, 7.59], [0.0, 5.73, 6.86], [0.01, 7.0, 8.98], [-1.95, 2.78, 9.13], [-1.95, 4.15, 11.08], [0.0, 5.6, 11.02], [0.0, 7.0, 13.01], [-1.96, 2.78, 13.01], [-1.96, 4.12, 14.96], [0.0, 5.56, 14.96], [0.0, 7.0, 16.92], [-1.96, 2.78, 16.92], [-1.96, 4.12, 18.87], [0.0, 5.56, 18.87], [0.0, 7.0, 20.83], [-1.96, 2.78, 20.83], [-1.96, 4.12, 22.79], [0.0, 5.56, 22.79], [-0.01, 6.99, 24.74], [-1.97, 2.77, 24.71], [-1.97, 4.08, 26.68], [0.0, 5.48, 26.67], [-0.03, 7.31, 28.18], [-2.04, 2.89, 28.68], [1.08, 5.21, 49.14], [3.37, 5.68, 48.32], [1.09, 5.22, 47.63], [3.35, 5.69, 45.81], [1.08, 5.22, 45.05], [3.37, 5.69, 44.32], [1.09, 5.22, 42.53], [3.37, 5.69, 41.78], [1.09, 5.22, 41.03], [3.37, 5.69, 39.24], [1.09, 5.22, 38.49], [3.37, 5.69, 37.73], [1.09, 5.22, 35.94], [3.38, 5.72, 35.46], [1.2, 5.4, 34.44], [3.37, 5.73, 31.72], [1.09, 5.01, 31.68], [0.15, 0.93, 30.61], [-4.13, 8.92, 49.14], [-1.85, 9.39, 48.32], [-4.13, 8.93, 47.63], [-1.86, 9.4, 45.81], [-4.14, 8.93, 45.05], [-1.84, 9.39, 44.32], [-4.13, 8.93, 42.53], [-1.84, 9.39, 41.78], [-4.13, 8.93, 41.03], [-1.84, 9.39, 39.24], [-4.12, 8.93, 38.49], [-1.84, 9.39, 37.73], [-4.13, 8.93, 35.94], [-1.81, 9.42, 35.18], [-4.01, 9.15, 34.46], [-2.22, 9.35, 32.79], [-4.17, 8.85, 31.64], [-1.73, 9.48, 31.37], [-1.52, 7.07, 49.14], [0.76, 7.54, 48.32], [-1.52, 7.08, 47.63], [0.74, 7.54, 45.81], [-1.53, 7.08, 45.05], [0.76, 7.54, 44.32], [-1.52, 7.08, 42.53], [0.77, 7.54, 41.78], [-1.52, 7.08, 41.03], [0.76, 7.54, 39.24], [-1.52, 7.08, 38.49], [0.76, 7.54, 37.73], [-1.52, 7.08, 35.94], [0.78, 7.59, 35.17], [-1.61, 6.98, 34.46], [-3.17, 2.45, 32.68], [-1.42, 7.23, 32.14], [0.79, 7.36, 31.33], [-0.87, 2.43, 49.14], [1.41, 2.9, 48.32], [-0.87, 2.44, 47.63], [1.4, 2.91, 45.81], [-0.88, 2.44, 45.05], [1.42, 2.91, 44.32], [-0.87, 2.44, 42.53], [1.42, 2.91, 41.78], [-0.87, 2.44, 41.03], [1.42, 2.91, 39.24], [-0.86, 2.44, 38.49], [1.42, 2.91, 37.73], [-0.87, 2.44, 35.94], [1.53, 3.04, 34.83], [-0.76, 2.46, 34.46], [1.5, 2.9, 32.5], [-0.83, 2.49, 32.18], [2.16, 3.89, 29.86], [-6.09, 6.14, 49.14], [-3.8, 6.61, 48.32], [-6.08, 6.15, 47.63], [-3.82, 6.62, 45.81], [-6.09, 6.15, 45.05], [-3.8, 6.61, 44.32], [-6.08, 6.15, 42.53], [-3.8, 6.61, 41.78], [-6.08, 6.15, 41.03], [-3.8, 6.61, 39.24], [-6.08, 6.15, 38.49], [-3.8, 6.61, 37.73], [-6.08, 6.15, 35.94], [-3.78, 6.62, 35.43], [-5.93, 6.29, 34.47], [-3.84, 6.48, 31.88], [-6.09, 6.1, 32.23], [-3.22, 6.8, 30.54], [-3.48, 4.29, 49.14], [-1.2, 4.76, 48.32], [-3.48, 4.3, 47.63], [-1.21, 4.76, 45.81], [-3.49, 4.3, 45.05], [-1.19, 4.76, 44.32], [-3.47, 4.3, 42.53], [-1.19, 4.76, 41.78], [-3.47, 4.3, 41.03], [-1.19, 4.76, 39.24], [-3.47, 4.3, 38.49], [-1.19, 4.76, 37.73], [-3.47, 4.3, 35.94], [-1.18, 4.75, 35.27], [-3.45, 4.35, 34.45], [-1.12, 4.91, 32.46], [-3.28, 4.26, 31.22], [-1.02, 4.49, 31.01]], "relaxed_positions_A": [[-5.87, 4.55, 7.59], [-3.91, 5.73, 6.86], [-3.91, 7.0, 8.98], [-1.95, 8.34, 9.13], [-1.95, 9.71, 11.08], [-3.91, 5.6, 11.02], [-3.91, 7.0, 13.01], [-1.96, 8.34, 13.01], [-1.96, 9.68, 14.96], [-3.91, 5.56, 14.96], [-3.91, 7.0, 16.92], [-1.96, 8.34, 16.92], [-1.96, 9.68, 18.87], [-3.91, 5.56, 18.87], [-3.91, 7.0, 20.83], [-1.96, 8.34, 20.83], [-1.96, 9.68, 22.79], [-3.91, 5.56, 22.79], [-3.88, 7.01, 24.75], [-1.94, 8.36, 24.72], [-1.92, 9.73, 26.65], [-3.88, 5.61, 26.75], [-3.77, 7.21, 28.61], [-1.86, 8.57, 28.66], [1.96, 4.55, 7.59], [0.0, 0.17, 6.86], [0.01, 1.43, 8.98], [-5.86, 8.34, 9.13], [1.96, 4.15, 11.08], [0.0, 0.04, 11.02], [0.0, 1.44, 13.01], [-5.87, 8.34, 13.01], [1.96, 4.12, 14.96], [0.0, 0.0, 14.96], [0.0, 1.44, 16.92], [-5.87, 8.34, 16.92], [1.96, 4.12, 18.87], [0.0, 0.0, 18.87], [0.0, 1.44, 20.83], [-5.87, 8.34, 20.83], [1.96, 4.12, 22.79], [0.0, 0.0, 22.79], [-0.01, 1.42, 24.79], [-5.86, 8.32, 24.72], [2.0, 4.06, 26.68], [0.01, 0.01, 26.8], [-0.12, 1.52, 28.75], [1.97, 2.82, 28.73], [-1.96, 4.55, 7.59], [0.0, 5.73, 6.86], [0.01, 7.0, 8.98], [-1.95, 2.78, 9.13], [-1.95, 4.15, 11.08], [0.0, 5.6, 11.02], [0.0, 7.0, 13.01], [-1.96, 2.78, 13.01], [-1.96, 4.12, 14.96], [0.0, 5.56, 14.96], [0.0, 7.0, 16.92], [-1.96, 2.78, 16.92], [-1.96, 4.12, 18.87], [0.0, 5.56, 18.87], [0.0, 7.0, 20.83], [-1.96, 2.78, 20.83], [-1.96, 4.12, 22.79], [0.0, 5.56, 22.79], [0.01, 7.0, 24.74], [-1.95, 2.78, 24.72], [-1.96, 4.11, 26.68], [0.03, 5.49, 26.69], [-0.0, 7.33, 28.2], [-1.99, 2.93, 28.69], [1.03, 5.26, 49.13], [3.32, 5.73, 48.31], [1.03, 5.27, 47.62], [3.3, 5.74, 45.8], [1.03, 5.27, 45.04], [3.32, 5.74, 44.31], [1.04, 5.27, 42.52], [3.32, 5.74, 41.77], [1.04, 5.27, 41.01], [3.32, 5.74, 39.22], [1.04, 5.27, 38.47], [3.32, 5.74, 37.72], [1.04, 5.27, 35.93], [3.33, 5.72, 35.46], [1.15, 5.37, 34.43], [3.32, 5.76, 31.71], [1.05, 5.01, 31.64], [0.12, 0.95, 30.61], [-4.19, 8.97, 49.13], [-1.9, 9.44, 48.31], [-4.18, 8.98, 47.62], [-1.92, 9.45, 45.8], [-4.19, 8.98, 45.04], [-1.9, 9.44, 44.31], [-4.18, 8.98, 42.52], [-1.9, 9.44, 41.77], [-4.18, 8.98, 41.01], [-1.9, 9.44, 39.22], [-4.18, 8.98, 38.47], [-1.9, 9.44, 37.72], [-4.18, 8.98, 35.93], [-1.83, 9.45, 35.11], [-4.06, 9.11, 34.45], [-2.31, 9.34, 32.77], [-4.23, 8.87, 31.6], [-1.86, 9.43, 31.33], [-1.58, 7.12, 49.13], [0.71, 7.59, 48.31], [-1.57, 7.13, 47.62], [0.69, 7.59, 45.8], [-1.58, 7.13, 45.04], [0.71, 7.59, 44.31], [-1.57, 7.13, 42.52], [0.71, 7.59, 41.77], [-1.57, 7.13, 41.01], [0.71, 7.59, 39.22], [-1.57, 7.13, 38.47], [0.71, 7.59, 37.72], [-1.57, 7.13, 35.93], [0.73, 7.6, 35.11], [-1.61, 7.01, 34.45], [-3.27, 2.52, 32.64], [-1.49, 7.18, 32.11], [0.72, 7.36, 31.32], [-0.92, 2.48, 49.13], [1.36, 2.95, 48.31], [-0.92, 2.49, 47.62], [1.34, 2.96, 45.8], [-0.93, 2.49, 45.04], [1.36, 2.96, 44.31], [-0.92, 2.49, 42.52], [1.36, 2.96, 41.77], [-0.92, 2.49, 41.01], [1.36, 2.96, 39.22], [-0.92, 2.49, 38.47], [1.36, 2.96, 37.72], [-0.92, 2.49, 35.93], [1.48, 3.01, 34.8], [-0.8, 2.34, 34.46], [1.46, 2.89, 32.49], [-0.91, 2.51, 32.18], [2.1, 3.94, 29.84], [-6.14, 6.19, 49.13], [-3.86, 6.66, 48.31], [-6.14, 6.2, 47.62], [-3.87, 6.67, 45.8], [-6.15, 6.2, 45.04], [-3.85, 6.66, 44.31], [-6.13, 6.2, 42.52], [-3.85, 6.66, 41.77], [-6.13, 6.2, 41.01], [-3.85, 6.66, 39.22], [-6.13, 6.2, 38.47], [-3.85, 6.66, 37.72], [-6.13, 6.2, 35.93], [-3.81, 6.66, 35.43], [-5.94, 6.24, 34.46], [-3.9, 6.51, 31.75], [-6.13, 6.08, 32.21], [-3.19, 6.58, 30.43], [-3.53, 4.34, 49.13], [-1.25, 4.81, 48.31], [-3.53, 4.35, 47.62], [-1.27, 4.81, 45.8], [-3.54, 4.35, 45.04], [-1.24, 4.81, 44.31], [-3.53, 4.35, 42.52], [-1.24, 4.81, 41.77], [-3.53, 4.35, 41.01], [-1.24, 4.81, 39.22], [-3.53, 4.35, 38.47], [-1.24, 4.81, 37.72], [-3.53, 4.35, 35.93], [-1.21, 4.77, 35.16], [-3.45, 4.35, 34.44], [-1.04, 4.93, 32.61], [-3.43, 4.21, 31.02], [-1.14, 4.54, 31.15]], "largest_force_eV_per_A": 0.053}, "notes_on_the_results": {"warnings": ["The joined cell has rearranged, moving an atom of O in CaO₂ by 1.8 Å, and another search could end elsewhere.", "The crystals have begun to react or mix, and the values include that. These atoms have lost at least half of their shortest bonds to their own crystal, and are bonded to the other: 1 O of CaO₂ (from O to P)."]}, "run_times": ["structure search with the learned potential PET-MAD and D3 (180 atoms): 599 s on 16 vCPUs (AMD EPYC).", "r²SCAN+rVV10 potentials and edges of a bulk crystal in our DFT code, 2 runs (3 to 4 atoms): 4 to 7 s each on 16 vCPUs (AMD EPYC, Intel Xeon).", "HSE06 band edges of a bulk crystal in our DFT code, 2 runs (3 to 4 atoms): 6 s each on 16 vCPUs (AMD EPYC).", "r²SCAN+rVV10 relaxation of a slab in our DFT code, 5 runs (72 to 180 atoms): 75 to 2,373 s each on 16 vCPUs (AMD EPYC, Intel Xeon).", "r²SCAN+rVV10 single point of a slab in our DFT code, 5 runs (72 to 180 atoms): 42 to 1,419 s each on 16 vCPUs (AMD EPYC, Intel Xeon)."]}